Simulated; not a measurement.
{"film": "amorphous In–Ge oxide (In:Ge = 5:1)", "defect": "an oxygen vacancy", "series": "Oxygen vacancies in amorphous In–Ge oxide (In:Ge = 5:1), from site to site", "method": "Plane-wave PAW DFT in our DFT code, at the one k-point (¼, ¼, ¼) and at the film's own fixed lattice. r²SCAN found the structures, with the middle of a smooth cutoff at 330 eV in the searches and then at 540 eV. HSE06, DD-PBE0 and HISS are single points at those structures, at 510 eV. DD-PBE0 has 1/ε∞ = 0.26 of exact exchange, by the film's calculated ε∞, and HISS is a double range-separated hybrid. An even number of electrons was relaxed without spin, and then tested for a lower magnetic state in r²SCAN, but in the hybrids only at saddles with a narrow gap. \"HSE06, relaxed\" is no single point, but has each structure converged again in HSE06. At each charge DFT relaxed starting structures about the site, and for a full shell that stayed there a learned potential proposed more. The lowest form at the site was taken, which needn't be the lowest in the cell. Where hops were searched, it then settled, step by step, into any lower minimum that it reaches with its electrons kept, either over less than 0.2 eV or, if that minimum is no hop away, by a way no higher than its lowest hop. Values are for the settled form unless they say otherwise. A vacancy lies at that O site of the perfect film which is left over when all O are matched to those by the least movement, so it can move while trapped electrons stay on some of the same metals. An ionised one often settles at another site, and its main level then includes that move. Annealing, which wasn't done, would let an ionised one find lower sites and the glass close up further about it, and so raise its levels. Where no other start held two electrons, some moved metals or an O by 1 to 3 Å to make room for them, and how fast such a form arises is unknown. A hop moves an O or H by over 1.5 Å to another site, or changes what an H is bonded to. It keeps any trapped electrons at every minimum and saddle on its way, and in r²SCAN has a barrier back of at least 0.15 eV. Its barrier is r²SCAN's highest saddle over the start, with no zero-point energy or correction for images. Where it has several, those within 0.1 eV of that one were tested too, and some lower ones, as where its prefactor is large. Its rate adds the waiting time over any of them that lengthens the wait by a quarter or more in some method. An untested one may still be the slowest. A rate is along that one way, and counts no time in any minimum but the start. A hop's end may fall further. A single hop may be undone, so these aren't the activation energies of diffusion. Climbing-image nudged elastic bands (NEBs) ran towards the likeliest neighbouring minima. A saddle was sought at each hump, and any that converged was relaxed down both sides, until saddles, or NEBs with no hump, joined the two ends, or a few rounds had run. The lowest hops found are given, with each sort of end in turn. Rates are from harmonic transition-state theory with quantum modes and no thermal expansion, times Skodje and Truhlar's tunnelling factor for a parabolic barrier. A prefactor is one saddle's rate divided by exp(−barrier/kT), so it includes the zero-point energy, which the barrier leaves out. Every method's rate has r²SCAN's prefactor, in which any other mode within 15 cm⁻¹ of zero counts as 15. The modes are the whole cell's, at the lower cutoff. Structures and charges are r²SCAN's. A metal counts as bonded to O and to H within 2.65 and 2.45 Å for In and 2.35 and 2.1 Å for Ge. A bond to O is broken or made if it passes that by 0.15 Å on both sides. Coordinates are in Å from the O, the vacant site, the H or the middle of two H.", "film's_making": "The film is modelled by 6 cubic and periodic cells of 155 atoms, with no surface and no hydrogen of their own. They're fully oxidised (In at +3, Ge at +4), so no cation dopes them, and they have no carriers. A learned potential cooled each from a melt, at 30 K/ps from 1,900 to 700 K, at no pressure. Its cations began mixed at random, and cells so small can't show whether they would separate. 1 more of this film's cells was dropped for beginning to crystallise. r²SCAN relaxed the cells to zero pressure, though a cube keeps a shear stress, mostly of 1 to 2 GPa, and aged them: it put a vacancy (neutral, and +2) or a proton at each O, or a hydride beside each metal atom, relaxed, undid that and relaxed again, and kept forms that were over 0.04 eV lower with no O–O or metal–metal bond. A wider search can still find lower ones. A sputtered or ALD film isn't made so, and its structure may differ.", "known_errors": "A random sample of defects was repeated, across some tens of amorphous oxides of In or Sn with various other cations. At the same structures, 55 r²SCAN barriers differed in VASP by 0.04 eV (root mean square; 5% of their mean). Against the RPA at the same structures, 227 barriers differed by 14% of their mean in r²SCAN, 8% in HSE06, 7% in DD-PBE0 and 18% in HISS (root mean squares). On average r²SCAN's were 7% lower, and HISS's 7% higher. The following tests are of the same methods in amorphous In–Ga–Zn oxides, and not in this film. At 34 sites r²SCAN's search was repeated with twice the effort and another seed. Of their 50 lowest barriers, 37 stayed within 0.05 eV. The rest moved by a median of 24%, and three several-fold, mostly as the defect began in another form. At the full cutoff and with opposite finite differences, 12 hops' r²SCAN prefactors moved by 0.08 of a decade (root mean square; 20%), but the harmonic approximation itself wasn't tested. Converged again in cells eight times as large, in r²SCAN at the lower cutoff, 61 barriers moved by 0.10 eV (root mean square; 12% of their mean), and most where the defect rearranges the film widely. Nine more had saddles whose filled level lay over r²SCAN's conduction edge or within 0.3 eV of it, and at least four of those ionised. Even with their electrons kept at the defect, the nine fell by 25% on average (17% in HSE06 at those structures), and two by over 75%. ", "lab_check": "Nothing that this method gives for defects in this film has been checked against measurements. Against six measured amorphous oxides with Sn or Mg, HSE06's gaps were on average 31% too narrow, and HISS's and DD-PBE0's 12 and 15% off (root mean squares). What follows is of the same method in oxides of In, Ga and Zn alone. We found no measured barrier or rate that is known to be this defect's, so these values are unchecked. Models of films' anneals and transistors' drift that were built on like calculations have missed their tests against measurements.", "cell": {"atoms": "In50 Ge10 O95", "side_Å": 12.81, "film's_density_g/cm³": 6.45}, "site": "cell 3, site 62 (In4), an O that was chosen at random, apart from its cell's others", "charges": [{"charge": "+2", "start": {"vacant_O_site_in_the_perfect_film,_which_isn't_the_chosen_one": {"its_metals_(and_how_many_O_each_has)": "In at 2.03 Å (5 O), In at 2.07 Å (5 O), In at 2.15 Å (6 O), In at 2.58 Å (6 O)", "Bader_charge_e": -1.28, "electron's_potential_energy_over_the_mean_at_O_eV": 0.26}}, "search": "19 relaxations at neighbouring places, 44 NEBs and 49 saddles", "hops": [{"hop": "the vacancy moves", "saddles_on_the_way": 3, "at_the_highest": "a rearrangement on the way", "film's_change": {"furthest_move": "O by 2.20 Å", "move_over_0.5_Å": "3 O, 1 In and 1 Ge", "bonds_broken": "5 In–O and 1 Ge–O", "bonds_made": "3 In–O and 1 Ge–O"}, "saddle": {"its_unstable_mode_moves_most": "In", "moving_O's_metals": "In at 2.07 Å (5 O), In at 2.27 Å (6 O), In at 2.56 Å (5 O)", "atoms_within_3.5_Å_of_the_moving_O_xyz": "O 0.00 0.00 0.00; In 1.38 0.01 -1.54; In 1.20 -1.47 1.23; In 0.68 1.54 1.93; In -1.99 -0.22 1.95; O -0.46 -2.74 0.39; O 2.29 0.44 1.65; O -0.04 -0.56 2.80; O -1.34 1.88 1.69; In -1.11 -2.15 -1.61; O 2.52 -1.45 -0.44; O -0.03 1.43 -2.79; In -2.63 2.06 -0.09; O -3.33 0.16 0.43; O 1.01 -1.75 -2.75", "imaginary_wavenumber_cm⁻¹": 112}, "end": {"metals_about_the_emptied_site": "In3"}, "end_over_the_start_eV": {"r²SCAN": 0.07, "HSE06": 0.04, "DD-PBE0": 0.03, "HISS": -0.02, "HSE06, relaxed": 0.03}, "barrier_eV": {"r²SCAN": 0.71, "HSE06": 0.77, "DD-PBE0": 0.78, "HISS": 0.84, "HSE06, relaxed": 0.76}, "barrier's_range_across_methods": {"eV": 0.13, "percent_of_their_mean": 17}, "zero-point_change_eV": -0.04, "other_saddles_that_slow_it": [{"over_r²SCAN's_highest_eV": {"r²SCAN": -0.12, "HSE06": -0.17, "DD-PBE0": -0.17, "HISS": -0.23}, "imaginary_wavenumber_cm⁻¹": 89, "zero-point_change_eV": -0.03, "prefactor_THz": {"100 °C": 21.0, "250 °C": 20.0, "400 °C": 20.0}}], "rates": {"100 °C": {"prefactor_THz": 110.0, "log10_of_the_rate_per_second": {"r²SCAN": 4.4, "HSE06": 3.6, "DD-PBE0": 3.5, "HISS": 2.7, "HSE06, relaxed": 3.7}, "range_in_decades": 1.8}, "250 °C": {"prefactor_THz": 98.0, "log10_of_the_rate_per_second": {"r²SCAN": 7.1, "HSE06": 6.5, "DD-PBE0": 6.4, "HISS": 5.9, "HSE06, relaxed": 6.6}, "range_in_decades": 1.2}, "400 °C": {"prefactor_THz": 94.0, "log10_of_the_rate_per_second": {"r²SCAN": 8.5, "HSE06": 8.1, "DD-PBE0": 8.0, "HISS": 7.6, "HSE06, relaxed": 8.2}, "range_in_decades": 0.8}}, "notes": ["Its rates count the other saddle given too, while the barrier and the prefactor beside them are those of r²SCAN's highest alone. A height over it is from single points at both saddles, as the search left them, with spin tested only at a narrow gap. Relaxed HSE06 takes HSE06's."]}, {"hop": "the vacancy moves", "saddles_on_the_way": 1, "film's_change": {"furthest_move": "O by 2.05 Å", "move_over_0.5_Å": "2 O and 1 In", "bonds_broken": "3 In–O", "bonds_made": "3 In–O"}, "saddle": {"its_unstable_mode_moves_most": "O", "moving_O's_metals": "In at 2.00 Å (5 O), In at 2.19 Å (6 O)", "atoms_within_3.5_Å_of_the_moving_O_xyz": "O 0.00 0.00 0.00; In -1.08 0.33 1.65; In -0.50 -1.20 -1.77; O 0.60 0.38 -2.70; In -0.91 1.93 -2.03; O 0.61 -2.77 -0.83; O -1.28 2.69 0.81; In 2.45 -0.84 1.68; O -2.27 -1.95 -0.83; O -1.68 -1.79 2.12; O 3.17 -0.70 -0.26; In -0.87 -3.12 0.62; O -3.13 0.53 1.09", "imaginary_wavenumber_cm⁻¹": 146}, "end": {"metals_about_the_emptied_site": "In3"}, "end_over_the_start_eV": {"r²SCAN": 0.53, "HSE06": 0.61, "DD-PBE0": 0.62, "HISS": 0.68, "HSE06, relaxed": 0.6}, "barrier_eV": {"r²SCAN": 0.89, "HSE06": 1.04, "DD-PBE0": 1.06, "HISS": 1.22, "HSE06, relaxed": 1.05}, "barrier's_range_across_methods": {"eV": 0.32, "percent_of_their_mean": 31}, "zero-point_change_eV": -0.06, "rates": {"100 °C": {"prefactor_THz": 93.0, "log10_of_the_rate_per_second": {"r²SCAN": 1.9, "HSE06": -0.1, "DD-PBE0": -0.3, "HISS": -2.5, "HSE06, relaxed": -0.2}, "range_in_decades": 4.4}, "250 °C": {"prefactor_THz": 78.0, "log10_of_the_rate_per_second": {"r²SCAN": 5.3, "HSE06": 3.9, "DD-PBE0": 3.7, "HISS": 2.2, "HSE06, relaxed": 3.8}, "range_in_decades": 3.1}, "400 °C": {"prefactor_THz": 72.0, "log10_of_the_rate_per_second": {"r²SCAN": 7.2, "HSE06": 6.1, "DD-PBE0": 6.0, "HISS": 4.8, "HSE06, relaxed": 6.0}, "range_in_decades": 2.4}}}, {"hop": "the vacancy moves", "saddles_on_the_way": 3, "at_the_highest": "a rearrangement on the way", "film's_change": {"furthest_move": "O by 2.00 Å", "move_over_0.5_Å": "6 O and 3 In", "bonds_broken": "8 In–O", "bonds_made": "6 In–O and 1 Ge–O"}, "saddle": {"its_unstable_mode_moves_most": "O", "moving_O's_metals": "In at 1.95 Å (5 O), In at 1.98 Å (5 O)", "atoms_within_3.5_Å_of_the_moving_O_xyz": "O 0.00 0.00 0.00; In 0.90 -1.61 -0.63; In -0.17 1.97 -0.02; O -0.55 1.60 2.28; O -2.62 -1.19 0.32; O 0.09 2.08 -2.12; O 1.21 -2.39 1.42; O -2.28 2.22 -0.37; O 3.02 -1.36 -0.32; In -3.29 0.45 -0.70; In 3.33 0.66 0.27; O 2.38 1.46 2.00", "imaginary_wavenumber_cm⁻¹": 114}, "end": {"metals_about_the_emptied_site": "In4"}, "end_over_the_start_eV": {"r²SCAN": 0.77, "HSE06": 0.8, "DD-PBE0": 0.81, "HISS": 0.87}, "barrier_eV": {"r²SCAN": 1.01, "HSE06": 1.1, "DD-PBE0": 1.11, "HISS": 1.25, "HSE06, relaxed": 1.05}, "barrier's_range_across_methods": {"eV": 0.23, "percent_of_their_mean": 21}, "zero-point_change_eV": -0.06, "rates": {"100 °C": {"prefactor_THz": 220.0, "log10_of_the_rate_per_second": {"r²SCAN": 0.6, "HSE06": -0.5, "DD-PBE0": -0.7, "HISS": -2.5, "HSE06, relaxed": 0.1}, "range_in_decades": 3.1}, "250 °C": {"prefactor_THz": 180.0, "log10_of_the_rate_per_second": {"r²SCAN": 4.5, "HSE06": 3.6, "DD-PBE0": 3.5, "HISS": 2.2, "HSE06, relaxed": 4.1}, "range_in_decades": 2.2}, "400 °C": {"prefactor_THz": 160.0, "log10_of_the_rate_per_second": {"r²SCAN": 6.6, "HSE06": 6.0, "DD-PBE0": 5.9, "HISS": 4.9, "HSE06, relaxed": 6.3}, "range_in_decades": 1.7}}, "notes": ["At the end, relaxing in HSE06 led to another structure, with a move of 0.6 Å, so that has no value."]}]}, {"charge": "0", "start": {"vacant_O_site_in_the_perfect_film": {"its_metals_(and_how_many_O_each_has)": "In at 2.13 Å (6 O), In at 2.16 Å (6 O), In at 2.17 Å (6 O), In at 2.50 Å (5 O)", "Bader_charge_e": -1.28, "electron's_potential_energy_over_the_mean_at_O_eV": 0.35}, "trapped_electrons": {"of_the_highest_filled_level": "Ge with 3 O has 20% (and gains 0.85 e), In with 4 O has 11% (and gains 0.40 e)", "closest_of_those_metals": "Ge–In at 2.82 Å, against 3.69 in the perfect film"}}, "search": "14 relaxations at neighbouring places, 13 NEBs and 10 saddles", "ionising": "It can give electrons to the conduction band. In r²SCAN the lowest such way found has its top 0.20 eV over the start. That is only an upper bound, and has no rate, since the band lies well over its true edge at this k-point.", "hops": "None with a converged saddle and its electrons trapped all the way was found within about 3.5 eV, which doesn't show that there is none.", "notes": ["The search went on past any minimum in which its electrons stayed on the same two metals, or in the same lone pair of a Sn, Sb or Ge, and counted that as its own site."]}], "note_on_the_runs": "A run of rough relaxations has up to four, with the time of all and the steps of the longest.", "run_times": ["rough r²SCAN relaxations of a search, in our DFT code, 11 runs (154 atoms): 151 to 1,658 s each on 4 vCPUs (AMD EPYC, Intel Xeon).", "rough r²SCAN bands, with their saddles and descents, in our DFT code, 57 runs (154 atoms): 126 to 6,544 s each on 4 vCPUs (AMD EPYC, Intel Xeon).", "r²SCAN saddle search and single point, in our DFT code, 4 runs (154 atoms): 299 to 817 s each on 8 vCPUs (Intel Xeon).", "single points in HSE06, DD-PBE0, HISS, with the search for lower states, in our DFT code, 6 runs (154 atoms): 35 to 72 s each on one H100.", "HSE06 saddle search and single point, in our DFT code, 3 runs (154 atoms): 30 to 42 s each on one H100.", "r²SCAN relaxation and single point, in our DFT code, 3 runs (154 atoms): 214 to 529 s each on 8 vCPUs (Intel Xeon).", "HSE06 relaxation and single point, in our DFT code, 3 runs (154 atoms): 22 to 27 s each on one H100.", "the whole cell's rough r²SCAN force constants, by finite differences, in our DFT code, 5 runs (154 atoms): 142 to 228 s each on one H100.", "single points in r²SCAN, HSE06, DD-PBE0, HISS, with the search for lower states, in our DFT code, 2 runs (154 atoms): 38 to 54 s each on one H100."]}